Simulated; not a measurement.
{"formula": "CaAu4Zn9", "space_group": "I4/mcm", "property": "plasma frequency and Fermi velocity", "method": {"name": "r²SCAN", "program": "The DFT code and BoltzTraP2 26.3.1", "known_error": "In our tests on 28 metals, its plasma frequencies missed the measured ones by 13% in the median and were mostly too high, most of all in the magnets Fe and FeSn, at 1.7 and 2.6 times the measured."}, "notes": ["BoltzTraP2 interpolated the bands from 1992 irreducible k-points. The sums over the Fermi surface are at 300 K, without spin–orbit coupling. The plasma frequency is Drude's, unscreened. All electrons are taken to have one mean free path λ, which isn't calculated. Correlations that make electrons heavier are left out."], "structure": {"cell": {"a": 8.627, "c": 12.642}, "sites": [["Ca", "4a", 0, 0, 0.25], ["Au", "16l", 0.1779, 0.6779, 0.1234], ["Zn", "4d", 0, 0.5, 0], ["Zn", "16k", 0.0653, 0.1986, 0], ["Zn", "16l", 0.1193, 0.6193, 0.3198]], "relaxed_in": "r²SCAN", "starting_structure": "a guess, made by putting other elements into another crystal's structure, and relaxing or resizing it with learned potentials"}, "values": {"plasma_frequency_eV": 4.52, "rms_fermi_velocity_1e5_m_per_s": 6.07, "resistivity_times_mean_free_path_1e-16_ohm_m2": 15.7, "lowest_plasma_frequency_eV": 4.31, "highest_plasma_frequency_eV": 4.63, "resistivity_times_mean_free_path_along_best_axis_1e-16_ohm_m2": 15.2, "resistivity_times_mean_free_path_along_worst_axis_1e-16_ohm_m2": 16.6}, "ground_state": {"method": "r²SCAN", "program": "dft", "energy_above_hull_meV_per_atom": 0, "magnetic_order": "none"}, "notes_on_the_results": {"notes": ["The plasma frequency is 4.63 eV in the ab plane and 4.31 along c, with a root mean square of 4.52. On their own k-mesh, these sums have 0.36 states per eV and atom at the Fermi level.", "The resistivity times λ is 15.2 × 10⁻¹⁶ Ω m² in the ab plane and 16.6 along c, with a harmonic mean of 15.7."]}, "run_times": {"this_property": ["r²SCAN single point with band energies, 13 runs (28 atoms, 5×5×5 k-mesh): from 28 s (bands at 27 k-points) to 4.0 min (bands at 320 k-points) on 16 vCPUs (Intel Xeon), summing to 32 min.", "BoltzTraP2, band interpolation and Boltzmann transport, 6 runs (28 atoms): from 4 s (8 bands, 27 irreducible k-points) to 39 s (9 bands, 1,992 irreducible k-points) on 4 vCPUs (AMD EPYC), summing to 73 s.", "Together these used 8.7 vCPU-hours."]}}